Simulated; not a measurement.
{"film": "amorphous InGaZnO₄ of low density (5.24 g/cm³)", "defect": "two H in an oxygen vacancy", "series": "Pairs of H in oxygen vacancies in amorphous InGaZnO₄ of low density (5.24 g/cm³), from site to site", "method": "Plane-wave PAW DFT in our DFT code, at the one k-point (¼, ¼, ¼) and at the film's own fixed lattice. r²SCAN found the structures, with the middle of a smooth cutoff at 330 eV in the searches and then at 540 eV. HSE06, DD-PBE0 and HISS are single points at those structures, at 510 eV. DD-PBE0 has 1/ε∞ = 0.307 of exact exchange, by the film's calculated ε∞, and HISS is a double range-separated hybrid. An even number of electrons was relaxed without spin, and then tested for a lower magnetic state in r²SCAN, but in the hybrids only at saddles with a narrow gap. \"HSE06, relaxed\" is no single point, but has each structure converged again in HSE06. At each charge DFT relaxed starting structures about the site, and for a full shell that stayed there a learned potential proposed more. The lowest form at the site was taken, which needn't be the lowest in the cell. Where hops were searched, it then settled, step by step, into any lower minimum that it reaches with its electrons kept, either over less than 0.2 eV or, if that minimum is no hop away, by a way no higher than its lowest hop. Values are for the settled form unless they say otherwise. At charge 0 only forms with both H on metals were searched, and others may lie lower. At +2, which was searched less widely, the pair is H₂, or one H on metal with a hydroxyl near it. A hop moves an O or H by over 1.5 Å to another site, or changes what an H is bonded to. It keeps any trapped electrons at every minimum and saddle on its way, and in r²SCAN has a barrier back of at least 0.15 eV. Its barrier is r²SCAN's highest saddle over the start, with no zero-point energy or correction for images. Where it has several, those within 0.1 eV of that one were tested too, and some lower ones, as where its prefactor is large. Its rate adds the waiting time over any of them that lengthens the wait by a quarter or more in some method. An untested one may still be the slowest. A rate is along that one way, and counts no time in any minimum but the start. A hop's end may fall further. A single hop may be undone, so these aren't the activation energies of diffusion. Climbing-image nudged elastic bands (NEBs) ran towards the likeliest neighbouring minima. A saddle was sought at each hump, and any that converged was relaxed down both sides, until saddles, or NEBs with no hump, joined the two ends, or a few rounds had run. The lowest hops found are given, with each sort of end in turn. Rates are from harmonic transition-state theory with quantum modes and no thermal expansion, times Skodje and Truhlar's tunnelling factor for a parabolic barrier. A prefactor is one saddle's rate divided by exp(−barrier/kT), so it includes the zero-point energy, which the barrier leaves out. Every method's rate has r²SCAN's prefactor, in which any other mode within 15 cm⁻¹ of zero counts as 15. The modes are the whole cell's, at the lower cutoff. Structures and charges are r²SCAN's. In, Ga and Zn count as bonded to O within 2.65, 2.35 and 2.5 Å, and to H within 2.45, 2.2 and 2.25. A bond to O is broken or made if it passes that by 0.15 Å on both sides. Coordinates are in Å from the O, the vacant site, the H or the middle of two H.", "film's_making": "The film is modelled by 8 cubic, periodic and stoichiometric cells of 168 atoms, with no surface and no hydrogen of their own. A learned potential cooled each from a melt, at 10 K/ps from 1,900 to 700 K, in a swollen box that it then released, which left it less dense, with wider voids. r²SCAN relaxed the cells to zero pressure, though a cube keeps a shear stress of about 1 GPa, and aged them: it put a vacancy (neutral, and +2) or a proton at each O, or a hydride beside each metal atom, relaxed, undid that and relaxed again, and kept any form that was over 0.04 eV lower with no O–O or metal–metal bond. A wider search can still find lower ones. A sputtered or ALD film isn't made so, and its structure may differ.", "known_errors": "At 34 sites r²SCAN's search was repeated with twice the effort and another seed. Of their 50 lowest barriers, 37 stayed within 0.05 eV. The rest moved by a median of 24%, and three several-fold, mostly as the defect began in another form. At the full cutoff and with opposite finite differences, 12 hops' r²SCAN prefactors moved by 0.08 of a decade (root mean square; 20%), but the harmonic approximation itself wasn't tested. Converged again in cells eight times as large, in r²SCAN at the lower cutoff, 61 barriers moved by 0.10 eV (root mean square; 12% of their mean), and most where the defect rearranges the film widely. Nine more had saddles whose filled level lay over r²SCAN's conduction edge or within 0.3 eV of it, and at least four of those ionised. Even with their electrons kept at the defect, the nine fell by 25% on average (17% in HSE06 at those structures), and two by over 75%. At the same structures, 31 r²SCAN barriers differed in VASP by 0.05 eV (root mean square; 6%). Against the RPA at the same structures, 36 barriers of defects with H were on average 12% lower in r²SCAN, and 7 to 8% in HSE06 and DD-PBE0, while HISS's scattered by 12%. For 24 of bare vacancies, the root mean square difference was 5% in HSE06 and DD-PBE0, 10% in r²SCAN and 14% in HISS.", "lab_check": "We found no measured barrier or rate that is known to be this defect's, so these values are unchecked. Models of films' anneals and transistors' drift that were built on like calculations have missed their tests against measurements.", "cell": {"atoms": "In24 Ga24 Zn24 O96", "side_Å": 13.5, "film's_density_g/cm³": 5.24}, "site": "cell 4, site 124 (In2Zn2), an O that was chosen at random, apart from its cell's others", "charges": [{"charge": "0", "start": {"vacant_O_site_in_the_perfect_film": {"its_metals_(and_how_many_O_each_has)": "Zn at 2.02 Å (4 O), Zn at 2.04 Å (5 O), In at 2.22 Å (6 O), In at 2.23 Å (5 O)", "Bader_charge_e": -1.29, "electron's_potential_energy_over_the_mean_at_O_eV": -0.18}, "hydrogen_is": "two H on metals", "hydrogen": [{"nearest_O_Å": 2.532, "its_metals": "In at 1.92 Å (5 O), In at 2.17 Å (5 O)", "other_H_Å": 2.741, "Bader_charge_e": -0.5}, {"nearest_O_Å": 2.867, "its_metals": "Zn at 1.72 Å (3 O), In at 1.93 Å (4 O)", "other_H_Å": 2.741, "Bader_charge_e": -0.45}]}, "search": "91 relaxations at neighbouring places, 27 NEBs and 31 saddles", "ionising": "It can give electrons to the conduction band, as it becomes H₂. In r²SCAN the lowest such way found has its top 1.47 eV over the start. That is only an upper bound, and has no rate, since the band lies well over its true edge at this k-point.", "hops": [{"hop": "H moves among the metals", "saddles_on_the_way": 1, "H_moves_Å": [2.05, 0.32], "film's_change": {"furthest_move": "O by 1.51 Å", "move_over_0.5_Å": "4 O and 1 Zn", "bonds_broken": "2 In–O and 1 Zn–O", "bonds_made": "1 In–O and 1 Zn–O"}, "saddle": {"its_unstable_mode_moves_most": "H", "hydrogen": [{"nearest_O_Å": 2.424, "its_metals": "Zn at 1.70 Å (4 O), In at 2.27 Å (5 O)", "other_H_Å": 2.217, "Bader_charge_e": -0.49}, {"nearest_O_Å": 2.687, "its_metals": "Zn at 1.72 Å (3 O), In at 1.83 Å (4 O)", "other_H_Å": 2.217, "Bader_charge_e": -0.43}], "atoms_within_3.5_Å_of_the_moving_H_xyz": "H 0.00 0.00 0.00; Zn -0.45 1.37 0.90; H -2.08 -0.74 -0.21; In 1.48 0.61 -1.61; O 1.54 1.87 0.05; Zn -1.28 -1.43 -1.57; O 0.04 -0.59 -2.70; O 0.76 1.28 2.54; In 2.51 0.62 1.52; O 3.10 -0.30 -0.25; O -2.30 1.17 2.00; O -1.39 2.99 0.24; O 2.35 -1.59 2.04", "imaginary_wavenumber_cm⁻¹": 54}, "end": {"hydrogen_is": "two H on metals", "hydrogen": [{"nearest_O_Å": 2.43, "its_metals": "Zn at 1.73 Å (4 O), In at 1.97 Å (5 O)", "other_H_Å": 2.157, "Bader_charge_e": -0.47}, {"nearest_O_Å": 2.73, "its_metals": "Zn at 1.75 Å (3 O), In at 1.84 Å (4 O)", "other_H_Å": 2.157, "Bader_charge_e": -0.43}]}, "end_over_the_start_eV": {"r²SCAN": 0.55, "HSE06": 0.55, "DD-PBE0": 0.58, "HISS": 0.62, "HSE06, relaxed": 0.52}, "barrier_eV": {"r²SCAN": 0.81, "HSE06": 0.81, "DD-PBE0": 0.84, "HISS": 0.86, "HSE06, relaxed": 0.79}, "barrier's_range_across_methods": {"eV": 0.07, "percent_of_their_mean": 8}, "zero-point_change_eV": -0.01, "rates": {"100 °C": {"prefactor_THz": 16.0, "log10_of_the_rate_per_second": {"r²SCAN": 2.2, "HSE06": 2.3, "DD-PBE0": 1.9, "HISS": 1.6, "HSE06, relaxed": 2.5}, "range_in_decades": 0.9, "H's_rate_over_D's": 1.0}, "250 °C": {"prefactor_THz": 18.0, "log10_of_the_rate_per_second": {"r²SCAN": 5.4, "HSE06": 5.4, "DD-PBE0": 5.2, "HISS": 4.9, "HSE06, relaxed": 5.6}, "range_in_decades": 0.6, "H's_rate_over_D's": 1.0}, "400 °C": {"prefactor_THz": 19.0, "log10_of_the_rate_per_second": {"r²SCAN": 7.2, "HSE06": 7.2, "DD-PBE0": 7.0, "HISS": 6.8, "HSE06, relaxed": 7.3}, "range_in_decades": 0.5, "H's_rate_over_D's": 1.0}}}, {"hop": "from two H on metals to H₂", "saddles_on_the_way": 2, "H_moves_Å": [3.41, 2.13], "film's_change": {"furthest_move": "In by 1.70 Å", "move_over_0.5_Å": "1 In, 3 Zn and 5 O", "bonds_broken": "2 In–O and 4 Zn–O", "bonds_made": "3 Zn–O"}, "saddle": {"its_unstable_mode_moves_most": "H", "hydrogen": [{"nearest_O_Å": 2.874, "its_metals": "In at 2.03 Å (4 O), Zn at 2.24 Å (4 O)", "other_H_Å": 1.042, "Bader_charge_e": -0.11}, {"nearest_O_Å": 2.949, "its_metals": "Zn at 1.79 Å (3 O)", "other_H_Å": 1.042, "Bader_charge_e": -0.31}], "atoms_within_3.5_Å_of_the_moving_H_xyz": "H 0.00 0.00 0.00; H -0.71 -0.05 -0.76; In 0.99 -0.84 1.57; Zn 0.09 2.14 0.68; Zn -0.46 -0.90 -2.32; In -2.64 -0.01 0.82; O -1.69 1.85 1.42; O 1.69 2.32 -0.49; O -1.14 -1.15 2.42; O 0.44 -2.80 0.86; O -2.56 -2.11 0.35; O 0.81 0.13 -3.28; Ga -1.27 -2.79 1.49; O 2.45 -1.90 -1.52; In 2.27 1.34 -2.25; O 1.48 2.30 2.14", "imaginary_wavenumber_cm⁻¹": 706}, "end": {"hydrogen_is": "H₂", "hydrogen": [{"nearest_O_Å": 2.573, "other_H_Å": 0.748, "Bader_charge_e": -0.06}, {"nearest_O_Å": 2.146, "other_H_Å": 0.748, "Bader_charge_e": 0.03}], "trapped_electrons": {"of_the_highest_filled_level": "In with 3 O has 29% (and gains 0.95 e), Zn with 4 O has 8% (and gains 0.12 e)", "closest_of_those_metals": "In–Zn at 2.85 Å, against 3.12 in the perfect film"}}, "end_over_the_start_eV": {"r²SCAN": 0.53, "HSE06": 0.44, "DD-PBE0": 0.42, "HISS": 0.41, "HSE06, relaxed": 0.44}, "barrier_eV": {"r²SCAN": 1.57, "HSE06": 1.59, "DD-PBE0": 1.64, "HISS": 1.71, "HSE06, relaxed": 1.57}, "barrier's_range_across_methods": {"eV": 0.14, "percent_of_their_mean": 9}, "zero-point_change_eV": -0.06, "rates": {"100 °C": {"prefactor_THz": 890.0, "log10_of_the_rate_per_second": {"r²SCAN": -6.3, "HSE06": -6.5, "DD-PBE0": -7.3, "HISS": -8.2, "HSE06, relaxed": -6.3}, "range_in_decades": 1.9, "H's_rate_over_D's": 2.3}, "250 °C": {"prefactor_THz": 580.0, "log10_of_the_rate_per_second": {"r²SCAN": -0.4, "HSE06": -0.6, "DD-PBE0": -1.1, "HISS": -1.7, "HSE06, relaxed": -0.4}, "range_in_decades": 1.4, "H's_rate_over_D's": 1.8}, "400 °C": {"prefactor_THz": 480.0, "log10_of_the_rate_per_second": {"r²SCAN": 2.9, "HSE06": 2.8, "DD-PBE0": 2.4, "HISS": 1.9, "HSE06, relaxed": 2.9}, "range_in_decades": 1.1, "H's_rate_over_D's": 1.6}}}, {"hop": "from two H on metals to one H on metal and a hydroxyl", "saddles_on_the_way": 3, "H_moves_Å": [2.51, 0.08], "film's_change": {"furthest_move": "In by 1.69 Å", "move_over_0.5_Å": "3 In, 4 Zn, 13 O and 2 Ga", "bonds_broken": "6 In–O, 1 Ga–O and 5 Zn–O", "bonds_made": "3 In–O, 1 Ga–O and 3 Zn–O"}, "saddle": {"its_unstable_mode_moves_most": "H", "hydrogen": [{"nearest_O_Å": 1.396, "next_O_Å": 2.67, "between_those_O_Å": 3.0, "nearest_O's_metals": "Ga at 1.88 Å (4 O), In at 2.11 Å (4 O), In at 2.35 Å (5 O)", "its_metals": "In at 1.89 Å (3 O), In at 2.39 Å (4 O)", "other_H_Å": 3.07, "Bader_charge_e": 0.05}, {"nearest_O_Å": 2.833, "its_metals": "Zn at 1.71 Å (3 O), In at 1.98 Å (4 O)", "other_H_Å": 3.07, "Bader_charge_e": -0.47}], "atoms_within_3.5_Å_of_the_moving_H_xyz": "H 0.00 0.00 0.00; O 1.24 0.48 -0.43; In -0.80 -1.22 1.21; In 1.54 0.84 1.63; Ga 1.89 -1.11 -1.20; O 1.16 -1.07 2.15; O -0.68 2.42 -1.07; In 0.32 1.32 -2.41; Zn -1.78 2.11 0.45; O -0.29 2.06 1.90; O 0.54 -2.19 -1.73; H -2.93 0.00 -0.90; O 1.79 -0.18 -2.89; Zn -2.38 -0.82 -2.30", "imaginary_wavenumber_cm⁻¹": 1106}, "end": {"hydrogen_is": "one H on metal and a hydroxyl", "hydrogen": [{"nearest_O_Å": 0.993, "next_O_Å": 1.73, "between_those_O_Å": 2.7, "nearest_O's_metals": "Ga at 1.88 Å (4 O), In at 2.17 Å (5 O)", "other_H_Å": 4.423, "Bader_charge_e": 0.62}, {"nearest_O_Å": 2.826, "its_metals": "Zn at 1.63 Å (3 O), In at 2.00 Å (5 O)", "other_H_Å": 4.423, "Bader_charge_e": -0.46}], "trapped_electrons": {"of_the_highest_filled_level": "In with 3 O has 27% (and gains 0.84 e), Zn with 3 O has 14% (and gains 0.29 e)", "closest_of_those_metals": "In–Zn at 2.64 Å, against 3.12 in the perfect film"}}, "end_over_the_start_eV": {"r²SCAN": 0.28, "HSE06": 0.24, "DD-PBE0": 0.29, "HISS": 0.4, "HSE06, relaxed": 0.24}, "barrier_eV": {"r²SCAN": 1.68, "HSE06": 1.63, "DD-PBE0": 1.65, "HISS": 1.68, "HSE06, relaxed": 1.62}, "barrier's_range_across_methods": {"eV": 0.06, "percent_of_their_mean": 4}, "zero-point_change_eV": -0.01, "rates": {"100 °C": {"prefactor_THz": 170.0, "log10_of_the_rate_per_second": {"r²SCAN": -8.4, "HSE06": -7.8, "DD-PBE0": -8.1, "HISS": -8.5, "HSE06, relaxed": -7.7}, "range_in_decades": 0.8, "H's_rate_over_D's": 2.5}, "250 °C": {"prefactor_THz": 110.0, "log10_of_the_rate_per_second": {"r²SCAN": -2.1, "HSE06": -1.6, "DD-PBE0": -1.9, "HISS": -2.1, "HSE06, relaxed": -1.6}, "range_in_decades": 0.6, "H's_rate_over_D's": 1.8}, "400 °C": {"prefactor_THz": 98.0, "log10_of_the_rate_per_second": {"r²SCAN": 1.4, "HSE06": 1.8, "DD-PBE0": 1.6, "HISS": 1.4, "HSE06, relaxed": 1.8}, "range_in_decades": 0.4, "H's_rate_over_D's": 1.6}}}]}], "note_on_the_runs": "A run of rough relaxations has up to four, with the time of all and the steps of the longest.", "run_times": ["rough r²SCAN relaxations of a search, in our DFT code, 24 runs (169 atoms): 320 to 932 s each on 8 vCPUs (AMD EPYC, Intel Xeon).", "rough r²SCAN bands, with their saddles and descents, in our DFT code, 27 runs (169 atoms): 154 to 2,950 s each on 8 vCPUs (AMD EPYC, Intel Xeon).", "r²SCAN saddle search and single point, in our DFT code, 4 runs (169 atoms): 299 to 442 s each on 8 vCPUs (AMD EPYC).", "single points in HSE06, DD-PBE0, HISS, with the search for lower states, in our DFT code (169 atoms): 53 s on one H100.", "HSE06 saddle search and single point, in our DFT code, 3 runs (169 atoms): 37 to 48 s each on one H200.", "r²SCAN relaxation and single point, in our DFT code, 3 runs (169 atoms): 285 to 293 s each on 8 vCPUs (AMD EPYC).", "single points in HSE06, DD-PBE0, HISS, with the search for lower states, in our DFT code, 5 runs (169 atoms): 39 to 103 s each on one H200.", "HSE06 relaxation and single point, in our DFT code, 2 runs (169 atoms): 31 to 35 s each on one H200.", "the whole cell's rough r²SCAN force constants, by finite differences, in our DFT code, 3 runs (169 atoms): 166 to 220 s each on one H200.", "HSE06 relaxation and single point, in our DFT code (169 atoms): 28 s on one H100.", "the whole cell's rough r²SCAN force constants, by finite differences, in our DFT code (169 atoms): 218 s on one H100."]}